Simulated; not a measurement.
{"formula": "Mn3NiAl4", "space_group": "P4/mmm", "property": "magnetic ground state among collinear orders", "method": {"name": "r²SCAN", "program": "dft", "known_error": "On metals of V to Ni other than oxides and halides in our tests, it told rightly whether a magnet has a net moment or is an antiferromagnet in 82 of 96, made strong magnets' net moments 14% too large on average, and gave moments to 13 of 22 that have no magnetic order. Its competing phases and elements may have used any of our builds. Put on one zero, their energies agreed within 0.13 meV per atom in nine of ten, but about one magnetic run in fifty ended in another state."}, "notes": ["The moments are spins alone, and a site's is that within a sphere whose radius is about 0.4 of its atom's shortest bond.", "A label such as Mn1 counts that element's sites, in the structure's order.", "Moments that are too large can reverse the polarisation's sign, as they do in iron.", "In our tests r²SCAN made most magnetic metals' net moments too large, a few by over half. A weak moment can be several times too large, and even a large one may not be real.", "r²SCAN's large moments on Mn made several metals' volumes over 5% too large in our tests."], "caution": "Some of these results are doubtful; see the notes after them.", "structure": {"cell": {"a": 2.793, "c": 13.626}, "sites": [["Mn", "1a", 0, 0, 0], ["Mn", "2g", 0, 0, 0.2607], ["Ni", "1b", 0, 0, 0.5], ["Al", "2h", 0.5, 0.5, 0.13], ["Al", "2h", 0.5, 0.5, 0.3905]], "relaxed_in": "r²SCAN", "starting_structure": "a guess, made by putting other elements into another crystal's structure, and relaxing or resizing it with learned potentials"}, "values": {"magnetic_order": "ferrimagnetic", "kind_of_order_is_decided_in_this_method": true, "net_moment_μB_per_formula_unit": 2.98, "magnetisation_T": 0.33, "site_moments_μB": {"Mn1": -3.11, "Mn2": 3.11, "Al2": -0.06}, "spin_polarisation_at_fermi_level_percent": -1, "list_of_orders": [{"order": "the ground state's order (spins opposed in none of the Mn1–Mn1 pairs at 2.74 Å, all of the Mn1–Mn2 pairs at 3.62 Å and none of the Mn2–Mn2 pairs at 6.66 Å)", "energy_meV_per_magnetic_atom": -21}, {"order": "spins opposed in none of the Mn1–Mn1 pairs at 2.74 Å, all of the Mn1–Mn2 pairs at 3.62 Å and all of the Mn2–Mn2 pairs at 6.66 Å", "energy_meV_per_magnetic_atom": -14.0}, {"order": "spins opposed in none of the Mn1–Mn1 pairs at 2.74 Å, half of the Mn1–Mn2 pairs at 3.62 Å and all of the Mn2–Mn2 pairs at 6.66 Å", "energy_meV_per_magnetic_atom": -10.5}, {"order": "parallel spins", "energy_meV_per_magnetic_atom": 0}, {"order": "spins opposed in all of the Mn1–Mn1 pairs at 2.74 Å, none of the Mn1–Mn2 pairs at 3.62 Å and none of the Mn2–Mn2 pairs at 6.66 Å", "energy_meV_per_magnetic_atom": 75}]}, "ground_state": {"method": "r²SCAN", "program": "dft", "energy_above_hull_meV_per_atom": 5}, "notes_on_the_results": {"notes": ["By their coarse meshes of k-points, the list's energies can be several meV off.", "The polarisation is averaged over about 0.1 eV, and is negative since it favours the minority spin.", "Learned potentials relaxed some other structures of this formula and put them higher, and DFT didn't calculate them, so one may still be lower.", "Spins are parallel out to 2.79 Å, and opposed in all of the Mn1–Mn2 pairs at 3.55 Å and in none of the Mn1–Mn1 pairs at 3.95 Å.", "This is the lowest state found from 14 collinear starts. The list's distances and energies, per Mn, are from rougher runs with fewer k-points, on the structure relaxed from parallel spins. With the two compared states relaxed and with the full k-points, this state lies 32 meV per Mn below parallel spins. The list leaves out further states, from −0.9 up."]}}